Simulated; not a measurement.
{"formula": "LaCm3O4Br4", "space_group": "Amm2", "property": "Bader charges", "method": {"name": "r²SCAN+rVV10, with Bader's analysis of the density", "program": "our DFT code", "known_error": "In our tests on over 100 crystals, our DFT code's and VASP's mean charges of an element differed by 0.01 e in the median, and by about 0.3 e at most, in perchlorates, where our DFT code's match a calculation with all the electrons."}, "notes": ["A Bader charge is not an oxidation state: in a salt it's usually smaller, and in an alloy it also counts how the atoms share the space.", "Our own script averages the atoms' charges, and gives any maximum of the density on a bond between two like atoms of a non-metal or metalloid to those atoms.", "The values leave out spin–orbit coupling.", "The remaining notes are on the crystal's structure and ground state.", "Nearly all the compounds of Cm from which the hull is built are copies of like elements' compounds, so a missing competing phase is likelier than usual.", "The gap in r²SCAN+rVV10 is typically 20 to 30% too narrow, by our tests.", "With spin–orbit coupling a gap in r²SCAN+rVV10 is usually too narrow, so it needn't be nearer the real one than the gap without.", "r²SCAN+rVV10 can choose the wrong magnetic order, or give one to a crystal that really has none."], "caution": "The crystal's structure or ground state is in some doubt; see the notes after the results.", "structure": {"cell": {"a": 4.005, "b": 8.007, "c": 15.324}, "sites": [["La", "2a", 0, 0, 0], ["Cm", "2a", 0, 0, 0.4928], ["Cm", "4e", 0.5, 0.2491, 0.84], ["O", "2b", 0.5, 0, 0.4157], ["O", "2b", 0.5, 0, 0.918], ["O", "4d", 0, 0.2472, 0.4166], ["Br", "2a", 0, 0, 0.2386], ["Br", "2a", 0, 0, 0.7429], ["Br", "4e", 0.5, 0.2405, 0.5957]], "relaxed_in": "r²SCAN+rVV10", "starting_structure": "a guess, made by putting other elements into another crystal's structure, with its cell estimated from like compounds, by learned potentials and a fit to DFT's volumes"}, "values": {"mean_charges_e": {"La": 2.09, "Cm": 2.05, "O": -1.33, "Br": -0.73}, "mean_basin_volumes_Å3": {"La": 19.0, "Cm": 18.1, "O": 12.1, "Br": 31.0}}, "ground_state": {"method": "r²SCAN+rVV10", "program": "our DFT code", "energy_above_hull_meV_per_atom": 4, "magnetic_order": "antiferromagnetic"}, "notes_on_the_results": {"notes": ["The remaining notes are on the crystal's structure and ground state.", "The crystal's strongest bonds, judged by their lengths, formed layers before its relaxation, and now form a three-dimensional network."]}, "run_times": {"this_property": ["Our DFT code, r²SCAN+rVV10 single point with Bader charges (24 atoms, 120 k-points, spin-polarised): 3.2 min on 16 vCPUs (Intel Xeon)."]}}